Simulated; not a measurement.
{"formula": "Nb2Cr3B4", "space_group": "P2_1/c", "property": "plasma frequency and Fermi velocity", "method": {"name": "r²SCAN", "program": "The DFT code and BoltzTraP2 26.3.1", "known_error": "In our tests on 28 metals, its plasma frequencies missed the measured ones by 13% in the median and were mostly too high, most of all in the magnets Fe and FeSn, at 1.7 and 2.6 times the measured."}, "notes": ["BoltzTraP2 interpolated the bands from 2425 irreducible k-points. The sums over the Fermi surface are at 300 K, without spin–orbit coupling. The plasma frequency is Drude's, unscreened. All electrons are taken to have one mean free path λ, which isn't calculated. Correlations that make electrons heavier are left out."], "structure": {"cell": {"a": 5.775, "b": 5.789, "c": 5.633, "beta": 108.1}, "sites": [["Nb", "4e", 0.3051, 0.1716, 0.4237], ["Cr", "2a", 0, 0, 0], ["Cr", "4e", 0.2475, 0.6802, 0.2509], ["B", "4e", 0.0002, 0.6137, 0.884], ["B", "4e", 0.4264, 0.5358, 0.6217]], "relaxed_in": "r²SCAN", "starting_structure": "a guess, made by putting other elements into another crystal's structure, and relaxing or resizing it with learned potentials"}, "values": {"plasma_frequency_eV": 3.18, "rms_fermi_velocity_1e5_m_per_s": 2.86, "resistivity_times_mean_free_path_1e-16_ohm_m2": 14.8, "lowest_plasma_frequency_eV": 2.97, "highest_plasma_frequency_eV": 3.43, "resistivity_times_mean_free_path_along_best_axis_1e-16_ohm_m2": 12.9, "resistivity_times_mean_free_path_along_worst_axis_1e-16_ohm_m2": 16.8}, "ground_state": {"method": "r²SCAN", "program": "dft", "energy_above_hull_meV_per_atom": 0, "magnetic_order": "none"}, "notes_on_the_results": {"notes": ["The plasma frequency is 3.43 eV at 16° from [101], 3.13 along b and 2.97 at 15° from [10−1], with a root mean square of 3.18. On their own k-mesh, these sums have 0.47 states per eV and atom at the Fermi level.", "The resistivity times λ is 12.9 × 10⁻¹⁶ Ω m² at 15° from [101], 15.1 along b and 16.8 at 13° from [10−1], with a harmonic mean of 14.8."]}, "run_times": {"this_property": ["r²SCAN single point with band energies, 9 runs (18 atoms, 240 k-points): from 11 s (bands at 125 k-points) to 40 s (bands at 874 k-points) on 16 vCPUs (AMD EPYC), summing to 4.1 min.", "BoltzTraP2, band interpolation and Boltzmann transport, 4 runs (18 atoms): from 3 s (7 bands, 125 irreducible k-points) to 28 s (8 bands, 2,425 irreducible k-points) on 4 vCPUs (AMD EPYC), summing to 41 s.", "Together these used 69 vCPU-minutes."]}}